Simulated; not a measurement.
{"reaction": "Ni(acac)2 + NH2 → Ni(CH3C(O)CHC(CH2)O)(acac) + NH3", "what": "Abstraction in the gas: NH2 takes H from C.", "abbreviations": {"acac": "acetylacetonate, C5H7O2"}, "about": "One reaction of two uncharged molecules in the gas. The first is a precursor for atomic layer or chemical vapour deposition, a fragment of one or the product of its earlier exchanges, and the other a co-reactant, etchant, by-product or radical that it may meet. Such reactions run where doses overlap, and are only analogues of those on a surface. The reaction was listed by rule, so the same pair may react faster in another way, and its molecules may never have been made. Each is taken as a monomer, though some, such as BH3 and many of Al's, dimerise. Formulas show which atoms are joined, and no multiple bonds.", "method": {"program": "PySCF 2.15.1, in Gaussian basis sets with density fitting. Elements beyond Kr have scalar-relativistic core potentials, and lighter ones no relativity.", "search": "The learned potential OrbMol-v2 searched each molecule's shapes, conformers and spins. It sought the path from random guesses with the bonds half made, and by drawing the free molecules together, and followed each saddle down on both sides. Isomers of one complex are taken to interconvert freely.", "structures": "The lowest few forms of each molecule and the lowest path's saddles were relaxed in ωB97X-D3(BJ), in def2-TZVP with def2-SVP on C and H. So were that path's intermediates, and the reactants' complex and the deepest one where the potential binds them by over 34 kJ/mol, in one whole spin. That functional also gave the harmonic vibrations (by finite differences), the dipoles, the Mayer bond orders and the Hirshfeld charges, whose free atoms are spherical, spin-restricted Hartree–Fock ones. A structure that is marked as repeated is ωB97X-V's instead, as are its vibrations.", "energies": "Single points on those structures in def2-TZVPD, with no counterpoise correction. ωB97M-V is the main method, and each molecule has the spin that is lowest in it. Open shells are unrestricted, and so is a singlet saddle, pair's complex or molecule with a partly filled d shell, where ωB97X-D3(BJ) finds that lower. Those states were tested for stability only in that functional, from which the others start. The d⁰ molecules of Cr, Ru and Os were tested too, unless a doubt says otherwise, but are taken as open shells only where all four functionals prefer that by 8 kJ/mol or more, since exact exchange favours it. Other singlet molecules are restricted and untested. r²SCAN has no exact exchange, and usually puts barriers too low. Spin–orbit coupling is left out, but for the levels of free O, OH and halogen atoms, which are from separate first-order PBE0 runs in our DFT code.", "thermal_terms": "Ideal gases at 1 bar, of rigid rotors with unscaled harmonic vibrations, each in one conformer. The entropy of modes under about 100 cm⁻¹ is damped by Grimme's formula. All the methods share these terms.", "rates": "Transition-state theory from the free reactants over each saddle, with Eckart's tunnelling. That is in series with their meeting, as hard spheres 5 Å across, and with the products' parting, by detailed balance with such a meeting (or for a single product, with its falling apart at kT/h). They're forward rates, in the limit of high pressure, with any complex in a steady state. An error of 10 kJ/mol changes one eightfold at 300 °C. The shared entropies' error can be tenfold too, and isn't in the spread."}, "known_errors": ["Against measurements on small molecules, ωB97M-V missed three of our five marks. Its reaction enthalpies are off by 7 kJ/mol on average (8%) in 27 cases with no transition metal, which passed, and by 20 (24%) in 14 with one, which missed. Its 16 rates of abstraction are off threefold on average, which passed. Its 12 other rates are off twentyfold, and their changes between like cases by 106%, which missed. The worst are its only two of transition metals: Ti(NMe2)4 with NH3 is ten million times too slow, for no known reason, and Fe(CO)4 with H2, which changes spin, 20,000 times too fast. Its 20 activation energies are off by 7 kJ/mol (42%), which missed. In that order CCSD(T), which lacks that Ti case, is off by 6%, 16%, elevenfold, eightfold and 21%. Four more cases have no calculated rate. Nearly all the rates are of silanes and germanes, and none is of Mo, W, Ru, Rh or Ir, nor of an exchange between centres, a silylation, an addition to an oxo or a transfer of O.", "In 47 random cases with a rate, most of them small, a separate search from other random starts gave one over ten times higher in 1 (2%), by 300,000 times, and over ten times lower in 2.", "DFT refines only the potential's lowest saddle for a stage, unless that fails. "], "molecules": {"Ni(acac)2": {"spin": "triplet", "other_spins_over_it_kJ_mol": {"singlet": {"ωB97M-V": 2.5, "PW6B95-D3(BJ)": -3.7, "PBE0-D3(BJ)": 3.9, "r²SCAN-D4": -16.6}}, "reacting_bonds": ["C–H 1.10 Å, order 0.96"], "charges_e": ["Ni +0.42", "C -0.12"], "dipole_D": 0.79, "symmetry_number": 2}, "NH2": {"spin": "doublet", "dipole_D": 1.95, "symmetry_number": 2}, "Ni(CH3C(O)CHC(CH2)O)(acac)": {"spin": "quartet", "other_spins_over_it_kJ_mol": {"doublet": {"ωB97M-V": 5.4, "PW6B95-D3(BJ)": -0.6, "PBE0-D3(BJ)": 6.7, "r²SCAN-D4": -15.8}}, "charges_e": ["Ni +0.42"], "dipole_D": 1.26, "symmetry_number": 1}, "NH3": {"spin": "singlet", "reacting_bonds": ["N–H 1.01 Å, order 1.00"], "charges_e": ["N -0.33"], "dipole_D": 1.7, "symmetry_number": 3}}, "reaction_enthalpy_at_298_K_kJ_mol": {"ωB97M-V": -53.2, "PW6B95-D3(BJ)": -58.3, "PBE0-D3(BJ)": -56.7, "r²SCAN-D4": -60.6, "range": "7.4 kJ/mol, 13% of their mean size", "signs": "agree"}, "of_which_zero_point_kJ_mol": 5.1, "reaction_entropy_at_298_K_J_mol_K": -2.4, "ωB97M-V_reaction_free_energy_at_1_bar_kJ_mol": {"100 °C": -52.4, "200 °C": -52.4, "300 °C": -52.5, "400 °C": -52.7}, "paths": [{"whole_spin": "quartet", "tries": 224, "path": "The lowest found. A lower one may exist.", "stages": [{"saddle_between": "the reactants' complex and the products' complex, by descents on the potential, whose saddle is like this one", "imaginary_mode_cm-1": "1840i", "enthalpy_over_the_free_reactants_at_298_K_kJ_mol": {"ωB97M-V": 26.3, "PW6B95-D3(BJ)": 18.1, "PBE0-D3(BJ)": 9.5, "r²SCAN-D4": 0.5, "range": "25.8 kJ/mol, 190% of their mean size", "signs": "too near zero to tell"}, "of_which_zero_point_kJ_mol": -0.4, "entropy_at_298_K_J_mol_K": -153.6, "parting": ["C–H 1.30 Å, order 0.58"], "forming": ["N–H 1.31 Å, order 0.48"], "charge_on_the_first_reactants_atoms_e": 0.05, "spin_on_them": 2.43, "structure_Å": "Ni 0.00 0.00 0.00; C 3.18 0.04 2.75; H 3.24 -1.06 2.84; H 4.19 0.46 2.69; H 2.67 0.41 3.65; C 2.33 0.38 1.55; O 1.16 -0.11 1.55; C 2.87 1.19 0.53; H 3.92 1.47 0.61; C 2.15 1.69 -0.58; C 2.87 2.40 -1.65; H 2.26 3.15 -2.17; H 3.04 1.46 -2.52; H 3.89 2.73 -1.42; O 0.90 1.50 -0.78; C -3.08 -2.78 0.72; H -3.94 -2.16 0.43; H -3.24 -3.81 0.38; H -3.01 -2.75 1.81; C -1.82 -2.17 0.13; O -1.58 -0.97 0.50; C -1.04 -2.93 -0.75; H -1.36 -3.95 -0.97; C 0.12 -2.47 -1.42; C 0.82 -3.38 -2.39; H 0.84 -2.90 -3.38; H 0.35 -4.37 -2.47; H 1.87 -3.50 -2.07; O 0.63 -1.31 -1.29; N 2.84 0.42 -3.30; H 2.31 -0.17 -2.65; H 2.11 0.81 -3.91"}], "lowest_complexes_found": [{"what": "the reactants' complex", "enthalpy_over_the_free_reactants_at_298_K_kJ_mol": {"ωB97M-V": -64.6, "PW6B95-D3(BJ)": -63.2, "PBE0-D3(BJ)": -66.6, "r²SCAN-D4": -98.7, "range": "35.5 kJ/mol, 48% of their mean size", "signs": "agree"}, "entropy_at_298_K_J_mol_K": -144.6, "parting": ["C–H 1.10 Å, order 0.96"], "forming": ["N–H 4.66 Å, order 0.00"], "other_bonds_between_the_two": ["Ni–N 1.91 Å, order 0.70"], "charge_on_the_first_reactants_atoms_e": -0.18, "spin_on_them": 2.12}]}], "rates": {"°C": [100, 200, 300, 400], "log10_rate_constant_cm3_per_molecule_and_s": {"ωB97M-V": [-17.2, -16.6, -16.2, -15.8], "PW6B95-D3(BJ)": [-16.2, -15.8, -15.5, -15.2], "PBE0-D3(BJ)": [-15.1, -14.9, -14.7, -14.6], "r²SCAN-D4": [-14.2, -14.2, -14.1, -14.0], "range": [3.0, 2.4, 2.1, 1.8]}, "ωB97M-V_log10_chance_per_collision": [-8.0, -7.4, -7.0, -6.7], "ωB97M-V_limited_at_300_°C_by": "a saddle", "ωB97M-V_tunnelling_factor_at_the_highest_saddle": [9.2, 3.9, 2.5, 2.0]}, "doubts": ["Some of these results are doubtful; see the notes after them."], "notes_on_the_results": {"doubts": ["Ni(acac)2 is lower as a singlet in PW6B95-D3(BJ) (4 kJ/mol) and r²SCAN-D4 (17 kJ/mol), but every method's values are for the triplet.", "Ni(CH3C(O)CHC(CH2)O)(acac) is lower as a doublet in r²SCAN-D4 (16 kJ/mol), but every method's values are for the quartet."]}, "run_times": ["search over shapes, conformers and spins, with the learned potential OrbMol-v2, 2 runs (28 to 29 atoms): 180 to 203 s each on 16 vCPUs (AMD EPYC).", "ωB97X-D3(BJ) relaxations and vibrations, and single points in four functionals, in PySCF, 2 runs (28 to 29 atoms): 9,470 to 18,964 s each on 16 vCPUs (AMD EPYC, Intel Xeon).", "search over shapes, conformers and spins, with the learned potential OrbMol-v2, 2 runs (3 to 4 atoms): 9 to 12 s each on 4 vCPUs (AMD EPYC).", "ωB97X-D3(BJ) relaxations and vibrations, and single points in four functionals, in PySCF, 2 runs (3 to 4 atoms): 12 to 16 s each on 4 vCPUs (AMD EPYC).", "search for a reaction's path, with the learned potential OrbMol-v2, 2 runs (32 atoms): 1,328 to 1,711 s each on 16 vCPUs (AMD EPYC).", "ωB97X-D3(BJ) saddle search and vibrations, and single points in four functionals, in PySCF (32 atoms): 13,382 s on 16 vCPUs (AMD EPYC).", "ωB97X-D3(BJ) relaxation of a complex, its vibrations, and single points in four functionals, in PySCF, 2 runs (32 atoms): 14,279 to 15,663 s each on 16 vCPUs (AMD EPYC).", "ωB97X-V relaxation of a complex, its vibrations, and single points in four functionals, in PySCF (32 atoms): 13,599 s on 32 vCPUs (AMD EPYC)."]}